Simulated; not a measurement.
{"formula": "Ra3Rh2H12", "space_group": "P-3m1", "property": "effective masses", "method": {"name": "r²SCAN without spin–orbit coupling or phonons, as the bare bands' conductivity masses, averaged over each edge's carriers at 300 K", "program": "The DFT code and BoltzTraP2 26.3.1"}, "notes": ["A carrier's mass is the harmonic mean over directions.", "The distance to the next band is the least at one k-point, among the states within 0.1 eV of the edge.", "Spin–orbit coupling on its heavy atoms can change the masses markedly.", "The remaining notes are on the crystal's structure and ground state.", "Nearly all the compounds of Ra from which the hull is built are copies of like elements' compounds, so a missing competing phase is likelier than usual.", "The gap in r²SCAN is typically 20 to 30% too narrow, by our tests."], "caution": "Some of these results are doubtful; see the notes after them.", "values": {"electron_mass_mₑ": 1.1, "electron_masses_by_direction_mₑ": {"in the ab plane": 1.3, "along c": 0.84}, "electron_density_of_states_mass_mₑ": 2.6, "effective_density_of_conduction_states_at_300_K_per_cm3": 1.1e+20, "conduction_bottom_at": "K", "distance_to_the_next_conduction_band_eV": 0.84, "hole_mass_mₑ": 8.6, "hole_masses_by_direction_mₑ": {"in the ab plane": 20, "along c": 4.0}, "hole_density_of_states_mass_mₑ": 14, "effective_density_of_valence_states_at_300_K_per_cm3": 1.3e+21, "valence_top_at": "L", "distance_to_the_next_valence_band_eV": 0.0}, "structure": {"cell": {"a": 5.624, "c": 9.066}, "sites": [["Ra", "1a", 0, 0, 0], ["Ra", "2d", "1/3", "2/3", 0.3591], ["Rh", "2d", "1/3", "2/3", 0.7616], ["H", "6i", 0.1907, 0.8093, 0.6574], ["H", "6i", 0.4681, 0.5319, 0.8706]], "relaxed_in": "r²SCAN", "starting_structure": "a guess, made by putting other elements into another crystal's structure, with its cell estimated from like compounds, by learned potentials and a fit to DFT's volumes"}, "ground_state": {"method": "r²SCAN", "program": "dft", "energy_above_hull_meV_per_atom": 0, "magnetic_order": "none"}, "notes_on_the_results": {"notes": ["With spin–orbit coupling the valence top is at H, so the holes' masses may differ from these."], "on_the_method": {"known_error": "We have no test on bands as narrow as its holes', whose masses depend strongly on the functional, and whose real carriers often hop as small polarons."}}, "run_times": {"this_property": ["r²SCAN single point with band energies (17 atoms, 48 k-points, bands at 38 k-points): 20 s on 4 vCPUs (Intel Xeon).", "r²SCAN single point with band energies, 4 runs (17 atoms, 48 k-points): from 21 s (bands at 320 k-points) to 32 s (bands at 261 k-points) on 16 vCPUs (Intel Xeon), summing to 1.7 min.", "BoltzTraP2, band interpolation and Boltzmann transport (17 atoms, 9 bands, 463 irreducible k-points): 5 s on 4 vCPUs (AMD EPYC).", "Together these used 28 vCPU-minutes."]}}